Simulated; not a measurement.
{"subject": "Segregation of Bi to the Σ19 (116)[1-10] symmetric tilt boundary of Mo (bcc)", "series": ["Guests at the Σ19 (116)[1-10] symmetric tilt boundary of Mo (bcc), in which the guest changes", "Bi at the grain boundaries of Mo (bcc), in which the boundary changes", "Bi at the Σ19 (116)[1-10] symmetric tilt boundary of bcc metals, in which the host changes"], "method": "Plane-wave PAW r²SCAN, at a cutoff of 450 eV, with no spin–orbit coupling, zero-point energy or entropy. The periodic cell has 108 sites and one guest for every 0.61 nm² of the boundary, 8.2 Å from its images. Its size is fixed, and its second boundary, whose atoms are held, is 14.1 Å away. The learned potential PET-MAD proposed forms at the boundary from 30 starts. r²SCAN relaxed 7 of those forms, mostly the likeliest to be lowest. The perfect crystal, in a cell of 128 sites, was searched likewise. The starts had the guest both on sites and in holes, and an atom that it replaces goes to the perfect crystal. A guest beside a vacancy wasn't tried, and a large one may lie lower there. Relaxations ran to 0.015 eV/Å, looser than the program's default, on 6 k-points with a Gaussian smearing of 0.25 eV. Each energy is a single point on 32 k-points, at a smearing of 0.15 eV, with a search for lower electronic states, extrapolated to no smearing. In those the program solves a few k-points and interpolates to the rest, which isn't its default, and the search's trials take a coarser mesh. The other cells' meshes are about as dense. The other methods are such single points on r²SCAN's lowest structures, scaled to their own volume of Mo: PBEsol (300 eV, lengths × 0.9932) and RPBE (300 eV, lengths × 1.008). Neighbours are an element's atoms up to 1.25 times as far as its nearest. A segregation energy is a form's energy less that of the guest's lowest form in the perfect crystal, so a negative one means that the boundary binds it. Whether the guest would dissolve or precipitate isn't tested.", "known_errors": "In our tests on 14 cases in metals, twice the area moved the lowest segregation energy by 0.04 eV on average (6% of the mean size, and at most 0.20 eV), and the change in the work of separation by 0.05 eV on average (5% of the mean size, and at most 0.39 eV). Harder searches on other potentials found a form over 0.05 eV lower, in the bulk or at the boundary, in none of 40 random cases, and on the faces in 1 of 40.", "lab_check": "This sort missed its lab check, of segregation energies in metals. Differences between guests' enthalpies in one metal were off by 0.43 eV, or 139% of their measured size. The median of three of our higher-energy boundaries stood for a polycrystal. Ours is the lowest site's energy at 0 K, while a measurement is made hot, and averages over many sites.", "clean_boundary": {"method": "r²SCAN", "crystal": "bcc", "sigma": 19, "disorientation_deg": 26.53, "energy_J_m2": 2.155, "excess_volume_A": 0.3, "work_of_separation_J_m2": 4.65, "roomiest_hole_radius_A": 2.23, "roomiest_hole_radius_in_the_bulk_A": 1.76, "repeat_in_coincidence_cells": 1, "found_by": "A search of 2,052 trials on interatomic potentials, ranked by the learned PET-MAD, varied the grains' slide, the boundary's number of atoms and its repeat, at the crystal's composition. r²SCAN relaxed the lowest candidates, and this is the lowest of those that ended soundly, or the simplest that ties with it. Another form lies within 3% of its energy."}, "in_the_perfect_crystal": [{"form": "in place of Mo", "r²SCAN": {"site_without_the_guest": {"neighbours": "14 Mo at a mean 2.91 Å", "Voronoi_volume_A3": 15.6}, "guest_to_neighbours_A": {"Mo": [2.82, 2.82, 2.82, 2.82, 2.82, 2.82, 2.82, 2.82, 3.16, 3.16, 3.16, 3.16, 3.16, 3.16]}, "guest_Voronoi_volume_A3": 16.9, "largest_move_of_the_host_A": 0.09, "guest_Bader_charge_e": -0.39}}], "at_the_boundary": [{"form": "in place of Mo, 1.0 Å from the plane (the roomiest site)", "such_places_per_nm2": 3.27, "r²SCAN": {"site_without_the_guest": {"neighbours": "11 Mo at a mean 2.99 Å", "Voronoi_volume_A3": 19.6}, "guest_off_that_site_A": 0.45, "guest_to_neighbours_A": {"Mo": [2.72, 2.89, 2.9, 3.06, 3.06, 3.13, 3.13, 3.2, 3.2, 3.36]}, "guest_Voronoi_volume_A3": 21.2, "largest_move_of_the_host_A": 0.14, "guest_Bader_charge_e": -0.21, "segregation_energy_eV": -2.05}}, {"form": "in place of Mo, 1.6 Å from the plane", "such_places_per_nm2": 3.27, "r²SCAN": {"site_without_the_guest": {"neighbours": "11 Mo at a mean 2.92 Å", "Voronoi_volume_A3": 18.3}, "guest_off_that_site_A": 0.41, "guest_to_neighbours_A": {"Mo": [2.73, 2.84, 2.93, 3.05, 3.05, 3.05, 3.05, 3.17, 3.28, 3.28, 3.3, 3.3]}, "guest_Voronoi_volume_A3": 20.9, "largest_move_of_the_host_A": 0.29, "guest_Bader_charge_e": -0.26, "segregation_energy_eV": -1.98}}, {"form": "in place of Mo, 2.6 Å from the plane", "such_places_per_nm2": 3.27, "r²SCAN": {"site_without_the_guest": {"neighbours": "13 Mo at a mean 2.90 Å", "Voronoi_volume_A3": 16.3}, "guest_off_that_site_A": 0.35, "guest_to_neighbours_A": {"Mo": [2.73, 2.82, 2.95, 3.03, 3.03, 3.04, 3.04, 3.11, 3.25, 3.25, 3.31, 3.31]}, "guest_Voronoi_volume_A3": 20.7, "largest_move_of_the_host_A": 1.11, "guest_Bader_charge_e": -0.28, "segregation_energy_eV": -1.89}}, {"form": "in place of Mo, 3.1 Å from the plane", "such_places_per_nm2": 3.27, "r²SCAN": {"site_without_the_guest": {"neighbours": "13 Mo at a mean 2.89 Å", "Voronoi_volume_A3": 15.9}, "guest_off_that_site_A": 0.42, "guest_to_neighbours_A": {"Mo": [2.74, 2.78, 2.98, 3.01, 3.01, 3.02, 3.03, 3.03, 3.19, 3.19, 3.35, 3.35]}, "guest_Voronoi_volume_A3": 20.3, "largest_move_of_the_host_A": 1.21, "guest_Bader_charge_e": -0.32, "segregation_energy_eV": -1.53}}, {"form": "in place of Mo, 0.5 Å from the plane", "such_places_per_nm2": 3.27, "r²SCAN": {"site_without_the_guest": {"neighbours": "14 Mo at a mean 2.96 Å", "Voronoi_volume_A3": 16.9}, "guest_to_neighbours_A": {"Mo": [2.84, 2.85, 2.88, 2.88, 2.93, 2.93, 3.06, 3.07, 3.07, 3.09, 3.23, 3.23, 3.35, 3.42]}, "guest_Voronoi_volume_A3": 18.8, "largest_move_of_the_host_A": 0.19, "guest_Bader_charge_e": -0.4, "segregation_energy_eV": -1.21}}, {"form": "near a site of Mo, whose atom it has pushed into a hole, 0.5 Å from the plane", "such_places_per_nm2": 3.27, "r²SCAN": {"site_without_the_guest": {"neighbours": "11 Mo at a mean 2.99 Å", "Voronoi_volume_A3": 19.6}, "guest_off_that_site_A": 1.23, "guest_to_neighbours_A": {"Mo": [2.64, 2.69, 2.73, 2.74, 2.74, 2.87, 2.89, 3.11, 3.15]}, "guest_Voronoi_volume_A3": 18.1, "largest_move_of_the_host_but_for_the_pushed_atom_A": 0.32, "guest_Bader_charge_e": -0.44, "segregation_energy_eV": -0.82}}, {"form": "in place of Mo, 0.5 Å from the plane (the tightest site)", "such_places_per_nm2": 3.27, "r²SCAN": {"site_without_the_guest": {"neighbours": "11 Mo at a mean 2.75 Å", "Voronoi_volume_A3": 14.7}, "guest_to_neighbours_A": {"Mo": [2.7, 2.7, 2.72, 2.74, 2.74, 2.77, 2.79, 2.83, 2.91, 3.28, 3.28]}, "guest_Voronoi_volume_A3": 16.9, "largest_move_of_the_host_A": 0.36, "guest_Bader_charge_e": -0.51, "segregation_energy_eV": -0.6}}], "lowest_form": {"segregation_energy_eV": {"r²SCAN": -2.05, "PBEsol": -2.06, "RPBE": -2.02}, "agreement": "The methods agree on the sign. In r²SCAN, PBEsol and RPBE the boundary binds the guest. They span 0.04 eV, or 2% of the largest."}, "cohesion": {"method": "The cell is parted at the weakest cut that was found for the clean boundary (others may be as weak) by 13 Å of vacuum, with a dipole correction, and relaxed. The change in the work of separation is the guest's energy on the faces less that in its lowest form at the boundary (Rice and Wang's measure), so a positive one strengthens it and a negative one embrittles it. This is ideal brittle parting, with no plasticity, and it matters only as far as the guest gathers there. r²SCAN relaxed 4 of the potential's forms on the faces. Some places that would also draw an added Mo atom out of the perfect crystal aren't counted for an added guest.", "lab_check": "This sort passed its lab check, of the sign of a guest's effect on cohesion in metals. Most of those measurements are loose, and the size of the change is unchecked.", "with_the_guest_in_its_lowest_form_on_or_just_under_either_face": {"form": "in place of Mo, 0.6 Å beyond the outermost plane of a face", "r²SCAN": {"site_without_the_guest": {"neighbours": "5 Mo at a mean 2.65 Å"}, "guest_off_that_site_A": 0.63, "guest_to_neighbours_A": {"Mo": [2.98, 2.99, 2.99, 2.99, 3.17, 3.17, 3.52]}, "largest_move_of_the_host_A": 0.08, "guest_Bader_charge_e": -0.38, "change_in_work_function_eV": 0.07, "segregation_energy_eV": -4.75}, "change_in_work_of_separation_eV_per_guest": {"r²SCAN": -2.7, "PBEsol": -2.52, "RPBE": -2.52}, "at_this_coverage": {"r²SCAN": {"J_m2": -0.71, "percent_of_the_clean_work": -15.2}}, "agreement": "The methods agree on the sign. In r²SCAN, PBEsol and RPBE it lowers the work of separation of the boundary. They span 0.18 eV, or 7% of the largest."}, "with_the_guest_left_where_that_cut_finds_it": {"form": "in place of Mo, 0.3 Å beneath the outermost plane of a face", "r²SCAN": {"site_without_the_guest": {"neighbours": "8 Mo at a mean 2.81 Å"}, "guest_off_that_site_A": 0.67, "guest_to_neighbours_A": {"Mo": [2.93, 2.99, 3.09, 3.09, 3.15, 3.27, 3.27, 3.32, 3.32]}, "largest_move_of_the_host_A": 0.45, "guest_Bader_charge_e": -0.37, "change_in_work_function_eV": 0.23, "segregation_energy_eV": -3.86}, "change_in_work_of_separation_eV_per_guest": {"r²SCAN": -1.81, "PBEsol": -1.66, "RPBE": -1.64}, "at_this_coverage": {"r²SCAN": {"J_m2": -0.47, "percent_of_the_clean_work": -10.2}}, "agreement": "The methods agree on the sign. In r²SCAN, PBEsol and RPBE it lowers the work of this parting, which isn't the easiest. They span 0.17 eV, or 9% of the largest."}}, "structure": {"about": "The lowest form at the boundary, relaxed in r²SCAN, in Å, from the guest outwards. The boundary is normal to z.", "cell": [[4.456, 6.867, 0.0], [-4.456, 6.867, 0.0], [0.0, 0.0, 28.196]], "atoms": "Bi 0.00 0.00 0.00; Mo 0.00 -2.72 -0.07; Mo 0.00 2.30 -1.75; Mo 0.00 2.38 1.66; Mo 2.24 2.09 -0.07; Mo -2.24 2.09 -0.06; Mo 2.26 0.25 2.15; Mo -2.26 0.25 2.15; Mo -2.27 0.16 -2.24; Mo 2.27 0.16 -2.24; Mo 0.00 -1.91 2.76; Mo -2.25 -2.26 1.33; Mo 2.25 -2.26 1.33; Mo 0.00 -2.02 -2.88; Mo 2.23 -2.37 -1.49; Mo -2.23 -2.37 -1.49; Mo 0.00 0.60 3.68; Mo 0.00 0.49 -3.77; Mo 0.00 4.28 -0.09; Mo 2.22 2.76 3.18; Mo -2.23 2.76 3.18; Mo -2.23 2.63 -3.28; Mo 2.24 2.63 -3.29; Mo 0.00 -4.53 1.63; Mo 0.00 -4.66 -1.65; Mo 2.23 -1.55 4.26; Mo -2.23 -1.56 4.26; Mo -2.23 -1.65 -4.37; Mo 2.23 -1.65 -4.37; Mo 0.00 4.87 -2.88; Mo 0.00 3.13 4.72; Mo 0.00 4.96 2.75; Mo 0.00 3.02 -4.83; Mo 2.23 0.96 5.23; Mo -2.23 0.96 5.23; Mo -2.23 0.85 -5.34; Mo 2.23 0.85 -5.34; Mo 0.00 -1.21 5.76; Mo 0.00 -3.73 4.71; Mo 0.00 -1.32 -5.87; Mo 0.00 -3.85 -4.80; Mo 0.00 6.80 0.45; Mo 0.00 1.31 6.74; Mo 0.00 1.20 -6.84; Mo 0.00 -6.27 3.67; Mo 0.00 -6.38 -3.77; Mo 2.23 -3.37 6.26; Mo -2.23 -3.37 6.25; Mo 2.23 3.38 -6.35; Mo -2.23 3.38 -6.35; Mo 2.22 -0.84 7.30; Mo -2.23 -0.84 7.30; Mo 2.22 -0.95 -7.39; Mo -2.23 -0.95 -7.39; Mo 0.00 5.66 5.74; Mo 0.00 5.55 -5.86; Mo 0.00 -3.01 7.78; Mo 0.00 -3.12 -7.88; Mo 0.00 3.85 7.78; Mo 0.00 3.74 -7.89; Mo 0.00 -5.56 6.74; Mo 2.23 1.68 8.28; Mo -2.23 1.68 8.28; Mo 2.23 1.57 -8.39; Mo -2.23 1.57 -8.39; Mo 0.00 -0.48 8.81; Mo 0.00 -5.67 -6.85; Mo 0.00 -0.59 -8.93; Mo 2.22 -2.64 9.33; Mo -2.23 -2.64 9.33; Mo 0.00 2.02 9.75; Mo 2.22 -2.76 -9.42; Mo -2.23 -2.76 -9.42; Mo 0.00 1.92 -9.89; Mo 2.22 -0.12 10.38; Mo -2.23 -0.12 10.38; Mo 2.22 -0.23 -10.47; Mo -2.23 -0.23 -10.46; Mo 0.00 6.38 8.80; Mo 0.00 -4.85 9.76; Mo 0.00 6.28 -8.93; Mo 0.00 -4.94 -9.89; Mo 0.00 -2.26 10.85; Mo 0.00 -2.38 -10.95; Mo 2.22 2.37 11.26; Mo -2.23 2.37 11.26; Mo 0.00 4.61 10.85; Mo 2.22 2.27 -11.37; Mo -2.23 2.27 -11.37; Mo 0.00 4.48 -10.96; Mo -0.01 0.21 11.91; Mo 0.00 0.12 -12.05; Mo 2.22 -1.84 12.45; Mo -2.23 -1.84 12.45; Mo 2.22 -1.98 -12.49; Mo -2.23 -1.98 -12.49; Mo -0.01 2.73 12.62; Mo -0.01 2.63 -12.81; Mo -0.01 -4.14 12.62; Mo -0.01 -4.23 -12.81; Mo -0.01 -6.66 11.91; Mo 0.00 -6.74 -12.05; Mo 2.22 0.43 -13.65; Mo -2.23 0.43 -13.65; Mo -0.01 -1.70 14.02; Mo 2.22 2.99 14.00; Mo -2.23 2.99 14.00; Mo -0.01 5.17 14.02"}, "run_times": ["relaxations with the learned potential PET-MAD, which propose the guest's sites, 3 runs (108 to 128 atoms): 106 to 126 s each on 16 vCPUs (AMD EPYC).", "r²SCAN relaxation, 21 runs (108 to 129 atoms): 174 to 1,607 s each on 8 vCPUs (AMD EPYC, AMD EPYC 9755, Intel Xeon).", "r²SCAN single point, with a search for lower electronic states, in the DFT code, 12 runs (108 to 128 atoms): 340 to 2,011 s each on 16 vCPUs (AMD EPYC, Intel Xeon).", "PBEsol stresses of the perfect crystal, for its lattice, in the DFT code (1 atoms): 5 s on 16 vCPUs (AMD EPYC).", "PBEsol single point, with a search for lower electronic states, in the DFT code, 2 runs (128 atoms): 144 to 268 s each on 16 vCPUs (AMD EPYC, Intel Xeon).", "RPBE stresses of the perfect crystal, for its lattice, in the DFT code (1 atoms): 4 s on 16 vCPUs (AMD EPYC).", "RPBE single point, with a search for lower electronic states, in the DFT code, 2 runs (128 atoms): 100 to 184 s each on 16 vCPUs (AMD EPYC).", "PBEsol single point, with a search for lower electronic states, in the DFT code, 5 runs (108 atoms): 562 to 1,472 s each on 8 vCPUs (AMD EPYC, Intel Xeon).", "RPBE single point, with a search for lower electronic states, in the DFT code, 5 runs (108 atoms): 440 to 658 s each on 8 vCPUs (AMD EPYC, Intel Xeon).", "r²SCAN single point, with a search for lower electronic states, in the DFT code (108 atoms): 53 s on one H200."]}